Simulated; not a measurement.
{"material": "amorphous Al₄₁Si₃₅La₂₄ oxynitride with 34% N", "family": "silicate, aluminate and oxynitride glasses", "design": {"Al": 41, "Mg": 0, "Sr": 0, "La": 24, "Y": 0, "Sc": 0, "Ta": 0, "Ti": 0, "nitrogen": 34}, "nominal_atomic_percent": {"Al": 16.86, "Si": 14.39, "La": 9.87, "O": 38.86, "N": 20.02}, "method": "One small cell of this glass, which a learned potential quenched from the melt. r²SCAN in the DFT code relaxed the atoms without spin, in a cell whose volume the potential had set, and HSE06 was run on the result. A gap lies between a cell's highest filled and lowest empty levels at Γ, so tail and defect states count. The formation energy is from the elements' crystals and O₂ and N₂ molecules, with no correction. The quench is many orders of magnitude faster than any real melt's, and the glass has no hydrogen or pores, so a deposited film may be denser or lighter. This composition may crystallise, unmix or lose nitrogen when it is really melted.", "check_against_measurements": "None of these values has been checked against measurements.", "atoms_in_the_cell": {"Al": 14, "La": 8, "N": 16, "O": 31, "Si": 11}, "shows_crystalline_order": false, "formation_energy_ev_per_atom": -2.519, "r2scan_gap_ev": 2.83, "hse06_gap_ev": 3.85, "relaxation": {"converged": true, "steps": 11, "energy_change_ev": -0.127, "largest_force_left_ev_per_angstrom": 0.026}, "structure_from_the_learned_potential": {"cubic_cell_side_angstrom": 10.158, "positions_angstrom": {"Al": [[3.295, 7.131, 7.438], [6.671, 6.478, 7.988], [3.162, 5.196, 5.351], [2.138, 7.703, 4.182], [9.972, 9.151, 5.434], [5.145, 3.592, 3.968], [9.139, 4.759, 5.972], [7.436, 9.754, 8.355], [9.866, 3.531, 0.083], [4.062, 10.151, 3.038], [4.029, 5.929, 9.601], [6.434, 9.691, 0.91], [4.662, 3.414, 7.155], [0.984, 4.602, 3.448]], "La": [[9.308, 7.25, 2.945], [5.493, 7.297, 3.557], [0.283, 1.025, 2.672], [6.137, 3.023, 0.569], [1.3, 2.632, 6.673], [4.773, 0.384, 6.114], [9.649, 7.454, 8.757], [3.298, 9.775, 10.047]], "N": [[7.519, 8.007, 7.607], [2.6, 1.045, 2.891], [2.356, 6.391, 8.901], [8.909, 9.68, 9.35], [8.377, 1.184, 4.051], [1.469, 3.501, 9.071], [8.606, 2.919, 6.441], [6.784, 3.223, 3.2], [5.537, 0.651, 3.875], [7.368, 0.249, 6.575], [3.312, 8.942, 7.784], [8.496, 8.175, 4.918], [3.382, 1.942, 0.457], [9.299, 4.82, 4.067], [0.32, 5.222, 7.139], [7.326, 5.749, 2.27]], "O": [[9.979, 0.708, 5.914], [7.183, 8.116, 1.314], [2.791, 6.913, 5.68], [5.076, 6.462, 0.822], [1.451, 6.327, 3.271], [3.581, 2.238, 7.96], [8.36, 3.341, 9.207], [0.793, 8.843, 4.009], [7.579, 5.146, 7.096], [6.156, 3.169, 8.042], [4.901, 2.822, 5.542], [0.725, 8.596, 6.861], [0.954, 9.502, 0.704], [1.253, 0.475, 8.494], [7.293, 6.117, 9.619], [3.555, 4.71, 6.949], [1.511, 3.405, 2.194], [4.173, 4.186, 9.645], [8.937, 3.613, 1.652], [5.796, 8.327, 5.572], [4.627, 5.275, 4.34], [6.058, 10.124, 9.405], [4.223, 3.326, 2.497], [7.066, 1.012, 1.645], [4.928, 6.575, 8.154], [4.818, 9.401, 1.581], [3.557, 8.562, 3.698], [0.02, 5.368, 9.909], [2.353, 0.552, 6.083], [0.01, 1.731, 0.362], [1.947, 4.051, 4.809]], "Si": [[8.454, 1.341, 5.729], [1.913, 9.683, 7.256], [3.046, 2.978, 9.368], [7.334, 8.667, 6.039], [8.098, 4.305, 2.875], [6.907, 1.445, 3.291], [2.919, 2.459, 2.044], [7.713, 3.559, 7.74], [0.133, 0.29, 9.773], [6.733, 6.551, 0.906], [1.163, 5.145, 8.636]]}}, "structure_relaxed_by_dft": {"cubic_cell_side_angstrom": 10.158, "positions_angstrom": {"Al": [[3.328, 7.078, 7.438], [6.686, 6.495, 8.023], [3.2, 5.221, 5.324], [2.13, 7.716, 4.202], [9.95, 9.159, 5.433], [5.131, 3.621, 3.931], [9.155, 4.768, 5.976], [7.434, 9.768, 8.347], [9.852, 3.533, 0.082], [4.056, 10.156, 3.017], [4.039, 5.917, 9.636], [6.419, 9.68, 0.904], [4.674, 3.47, 7.116], [1.026, 4.592, 3.477]], "La": [[9.317, 7.22, 2.971], [5.525, 7.397, 3.575], [0.285, 1.005, 2.652], [6.166, 3.025, 0.577], [1.249, 2.62, 6.702], [4.736, 0.399, 6.108], [9.642, 7.461, 8.756], [3.26, 9.698, 10.045]], "N": [[7.547, 8.011, 7.611], [2.598, 1.047, 2.887], [2.369, 6.369, 8.921], [8.933, 9.7, 9.287], [8.379, 1.187, 4.034], [1.49, 3.499, 9.042], [8.587, 2.927, 6.429], [6.771, 3.206, 3.193], [5.544, 0.597, 3.874], [7.333, 0.249, 6.557], [3.312, 8.911, 7.761], [8.445, 8.199, 4.903], [3.338, 1.904, 0.433], [9.323, 4.786, 4.05], [0.3, 5.199, 7.18], [7.37, 5.74, 2.289]], "O": [[9.946, 0.719, 5.919], [7.176, 8.11, 1.357], [2.774, 6.914, 5.675], [5.097, 6.426, 0.86], [1.443, 6.331, 3.293], [3.594, 2.288, 7.908], [8.339, 3.361, 9.203], [0.774, 8.84, 4.012], [7.571, 5.159, 7.105], [6.152, 3.177, 8.028], [4.886, 2.85, 5.506], [0.702, 8.601, 6.853], [0.918, 9.499, 0.7], [1.287, 0.451, 8.508], [7.336, 6.151, 9.648], [3.678, 4.856, 6.933], [1.525, 3.409, 2.205], [4.188, 4.172, 9.649], [8.904, 3.571, 1.636], [5.765, 8.297, 5.644], [4.631, 5.313, 4.267], [6.052, 10.096, 9.401], [4.237, 3.305, 2.446], [7.034, 1.012, 1.638], [4.961, 6.62, 8.244], [4.818, 9.365, 1.585], [3.544, 8.584, 3.713], [0.04, 5.351, 9.941], [2.322, 0.547, 6.087], [0.01, 1.738, 0.342], [1.983, 4.054, 4.841]], "Si": [[8.425, 1.343, 5.718], [1.914, 9.656, 7.248], [3.066, 2.965, 9.346], [7.305, 8.673, 6.057], [8.101, 4.271, 2.872], [6.894, 1.422, 3.29], [2.917, 2.448, 2.021], [7.702, 3.571, 7.733], [0.138, 0.304, 9.76], [6.745, 6.542, 0.938], [1.166, 5.143, 8.665]]}}, "run_times": ["a learned potential's quench at 7 K/ps in LAMMPS, 4 melts to a run, 4 runs (399 to 401 atoms): 3,296 to 3,899 s each on 4 vCPUs (AMD EPYC, Intel Xeon).", "a learned potential's quench of 6 small cells in LAMMPS (80 atoms): 234 s on 4 vCPUs (AMD EPYC).", "r²SCAN relaxation, 6 runs (78 to 80 atoms): 48 to 81 s each on 16 vCPUs (AMD EPYC, Intel Xeon).", "r²SCAN single point, 6 runs (78 to 80 atoms): 6 to 11 s each on 16 vCPUs (AMD EPYC, Intel Xeon).", "HSE06 single point, 6 runs (78 to 80 atoms): 14 to 23 s each on 16 vCPUs (AMD EPYC)."]}